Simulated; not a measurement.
{"material": "Fd-3m MgCu₂(110) on Pnma Sb₂Se₃(100)", "family": "metals on semiconductors and insulators", "design": {"substrate": "Sb2Se3", "film": "MgCu2", "fit": 1}, "method": "One abrupt interface between two stoichiometric slabs in vacuum, at 0 K, with the film strained to the substrate. Indices are on the axes of each space group's standard setting. Each crystal was relaxed beforehand in r²SCAN+rVV10 in VASP. The learned potential PET-MAD ranked its faces and endings, and with D3 chose the arrangement, and but for magnetic metals and some other magnets set the film's thinning and inner displacements and each slab's far face, which DFT holds as they are. r²SCAN+rVV10 in our DFT code (PAW, 480 eV, dipole correction) relaxed up to 6 Å on each side of the interface, and the same atoms of each slab alone, for up to three pairs of endings. The values are those of the pair with the highest work of separation less the cost of its two cuts, which is the potential's less what the bare slabs gain in DFT. Band edges are those of the unstrained bulk crystals in HSE06, plus any spin–orbit shift from r²SCAN in VASP, lined up by the atoms' potentials in each slab's middle, and followed to the interface along any field there.", "check_against_measurements": {"summary": "The barriers were compared with published measurements on 249 pairs, whatever face was measured and with a pair's two barriers related by its measured gap, and were 0.45 eV off for electrons and 0.53 for holes (root mean square), with the largest misses on wide gaps. Their differences between two substrates under one metal beat predicting none, though for electrons only narrowly without the gaps of over 5 eV, but those between two metals on one substrate didn't: they were 0.44 eV off against 0.38, though 70% of those measured at 0.2 eV or more had the right sign. The works were compared with those of 62 pairs, mostly from liquid drops on ceramics or glass and then raised by 28% (the median by which the solid metals' calculated surface energies exceed their liquids' measured surface tensions), and were 0.76 J/m² too high on average, most of all on nitrides, SiC and diamond, and their differences were worse than predicting none (1.04 against 0.54 J/m²). The dipole is unchecked. Where two metals' barriers were calculated to differ by 0.65 eV or more, the measured difference was typically a third of that, so a ranking of metals is the calculation's, and may not hold in real contacts. The 25 electron barriers that were calculated at 0.6 eV or less, with 1.5 eV or more for holes, were 0.5 eV too low on average. About a fifth of the library was added after this comparison: most of its magnets, ordered alloys and semimetals, every crystal of over 24 atoms, and those with Pr, Nd or a noble gas. Eleven electron barriers with those metals, seven of them Cr's, were then 0.77 eV off, or 0.43 without Cr on BN, which was 2.2 eV too low. Three more were stopped unfinished.", "properties": {"electron barrier": {"bar": "missed, with an error in a change of substrate of 0.63 eV, against a bar of 0.40 and 1.31 for predicting no change", "least_change_taken_as_resolved": "0.65 eV"}, "hole barrier": {"bar": "missed, with an error in a change of substrate of 0.80 eV, against a bar of 0.40 and 1.71 for predicting no change", "least_change_taken_as_resolved": "0.8 eV"}}, "failed": {"a barrier's change between two metals on one substrate": "an error of 0.44 eV, against a bar of 0.40 and 0.38 for predicting no change", "work of separation": "an error in a change of 1.04 J/m², against a bar of 0.45 and 0.54 for predicting no change"}}, "known_limit": "Against measurements of liquid metals on crystals with a gap, this method's works of separation did worse than predicting no change. They are those of ideal, clean faces, and can be many times the measured ones, above all on diamond, SiC and nitrides.", "warnings": ["Nothing tests how far the two crystals would react in time, or whether this interface could be grown. Other faces, endings or oxygen contents can give very different values."], "caution": "Some of these results are doubtful; see the notes after them.", "substrate": {"formula": "Sb2Se3", "space_group": "Pnma", "lattice_lengths_A": [11.993, 3.991, 11.636], "face": "(100)", "cells_in_the_ending": 1, "outer_planes_before_relaxing": "Se, SbSe at 0.9 Å, SbSe at 2.0 Å, SbSe at 3.0 Å", "on_the_relaxed_bare_face": "each element's outermost atom lies at a depth of 0.0 Å for Se and 0.9 Å for Sb", "hse06_gap_eV": 1.34, "r2scan_rvv10_gap_without_spin_orbit_coupling_eV": 1.12, "spin_orbit_coupling_included": true, "bare_ionisation_energy_eV": 5.47, "bare_electron_affinity_eV": 4.13}, "film": {"formula": "MgCu2", "space_group": "Fd-3m", "lattice_lengths_A": [6.94, 6.94, 6.94], "face": "(110)", "cells_in_the_ending": 1, "outer_planes_before_relaxing": "Cu₂, Mg₂Cu₂ at 1.2 Å, Cu₂ at 2.5 Å", "on_the_relaxed_bare_face": "each element's outermost atom lies at a depth of 0.0 Å for Cu and 1.0 Å for Mg", "note": "The lattice lengths are the unstrained crystal's, and the bare levels the strained film's.", "bare_work_function_eV": 4.12}, "fit": "4 cells of MgCu₂(110) on 3 of Sb₂Se₃(100), with [1-11] along [010], in 139.3 Å² and 240 atoms; the film is strained by +2.7% and −0.4% in the plane and −0.7% along its normal", "values": {"electron_barrier_eV": 0.49, "hole_barrier_eV": 0.85, "work_of_separation_J_per_m2": 1.52, "shortest_distance_across_A": 2.36, "interface_dipole_eV": -0.5}, "standard_errors": {}, "definitions": {"electron_barrier_eV": "The substrate's conduction edge less the Fermi level.", "hole_barrier_eV": "The Fermi level less the substrate's valence edge.", "work_of_separation_J_per_m2": "The energy to part the interface into two relaxed slabs, with the film still strained.", "shortest_distance_across_A": "The shortest distance between an atom of the substrate and one of the film.", "interface_dipole_eV": "How far joining raises the film's levels against the substrate's, from where a common vacuum level puts them."}, "search": ["the learned potential PET-MAD, with D3's dispersion, relaxed 32 placings of 3 pairs of endings, and has a work of separation of 1.72 J/m² for this one", "Sb₂Se₃ ends, before relaxing and in one cell of its face, in Se, SbSe at 0.9 Å, SbSe at 2.0 Å, SbSe at 3.0 Å", "MgCu₂ ends, before relaxing and in one cell of its face, in Cu₂, Mg₂Cu₂ at 1.2 Å, Cu₂ at 2.5 Å"], "other_endings": ["in the same DFT with MgCu₂ ending in Mg₂Cu₂, Cu₂ at 1.2 Å, Mg₂Cu₂ at 2.5 Å, which ranks 0.06 J/m² behind: electron barrier 0.94 eV, hole barrier 0.40 eV, dipole −1.11 eV and work of separation 1.45 J/m², with a bare work function of 3.96 eV for MgCu₂ and Cu–Se nearest across (its joined cell's furthest atom, of Se, moved 5.27 Å; less sure, for a rearranged joined cell and the start of a reaction or of mixing)", "in the same DFT with MgCu₂ ending in Cu, Mg₂Cu₂ at 1.2 Å, Cu₂ at 2.5 Å (the cut goes through a plane of Cu₂, and leaves it partly filled, with Cu), which ranks 0.14 J/m² behind: electron barrier 0.68 eV, hole barrier 0.66 eV, dipole −0.74 eV and work of separation 1.38 J/m², with a bare work function of 4.07 eV for MgCu₂ and Cu–Se nearest across (its joined cell's furthest atom, of Se, moved 3.15 Å; less sure, for a rearranged joined cell and the start of a reaction or of mixing)"], "bonding": "shortest distance across 2.36 Å (Cu–Se, the film's atom first); contacts within 1.17 times their covalent radii and 0.7 Å of both atoms' shortest: Cu–Se 17.2 per nm² at 2.36–2.92 Å, Cu–Sb 8.6 per nm² at 2.53–3.06 Å, Mg–Se 6.5 per nm² at 2.62–2.89 Å, Mg–Sb 2.2 per nm² at 2.86–3.05 Å", "structure": {"cell_A": [[-11.974, 0.0, 0.0], [-3.991, -11.636, 0.0], [0.0, 0.0, 48.0]], "symbols": "Se Sb Se Se Sb Sb Se Se Sb Se Se Sb Se Se Sb Sb Se Se Sb Se Se Sb Se Se Sb Sb Se Se Sb Se Se Sb Se Se Sb Sb Se Se Sb Se Se Sb Se Se Sb Sb Se Se Sb Se Se Sb Se Se Sb Sb Se Se Sb Se Se Sb Se Se Sb Sb Se Se Sb Se Se Sb Se Se Sb Sb Se Se Sb Se Se Sb Se Se Sb Sb Se Se Sb Se Se Sb Se Se Sb Sb Se Se Sb Se Se Sb Se Se Sb Sb Se Se Sb Se Se Sb Se Se Sb Sb Se Se Sb Se Mg Mg Cu Cu Cu Cu Mg Mg Cu Cu Cu Cu Mg Mg Cu Cu Cu Cu Mg Mg Cu Cu Cu Cu Mg Mg Cu Cu Cu Cu Mg Mg Cu Cu Cu Cu Mg Mg Cu Cu Cu Cu Mg Mg Cu Cu Cu Cu Mg Mg Cu Cu Cu Cu Mg Mg Cu Cu Cu Cu Mg Mg Cu Cu Cu Cu Mg Mg Cu Cu Cu Cu Mg Mg Cu Cu Cu Cu Mg Mg Cu Cu Cu Cu Mg Mg Cu Cu Cu Cu Mg Mg Cu Cu Cu Cu Mg Mg Cu Cu Cu Cu Mg Mg Cu Cu Cu Cu Mg Mg Cu Cu Cu Cu Mg Mg Cu Cu Cu Cu", "substrate_atoms": 120, "positions_from_the_learned_potential_A": [[-10.98, -9.42, 6.62], [-8.99, -11.11, 7.49], [-8.99, -6.36, 7.43], [-10.98, -1.55, 8.61], [-10.98, -7.59, 8.68], [-8.99, -3.76, 9.6], [-8.98, -10.14, 9.87], [-10.98, -5.22, 10.7], [-10.98, -0.42, 10.94], [-8.98, -2.25, 11.77], [-10.98, -8.07, 12.72], [-8.98, -6.26, 13.5], [-8.98, -11.0, 13.71], [-10.98, -4.33, 14.6], [-10.98, -9.64, 14.88], [-8.98, -2.0, 15.6], [-8.98, -7.3, 15.88], [-10.98, -0.63, 16.77], [-10.98, -5.38, 16.98], [-8.98, -3.57, 17.76], [-10.98, -9.39, 18.72], [-8.98, -11.2, 19.5], [-8.98, -6.45, 19.71], [-10.98, -1.49, 20.6], [-10.98, -7.81, 20.88], [-8.98, -3.82, 21.6], [-8.98, -10.15, 21.88], [-10.98, -5.18, 22.77], [-10.98, -0.44, 22.98], [-8.98, -2.25, 23.76], [-9.95, -7.89, 24.67], [-7.7, -6.14, 25.6], [-8.05, -10.99, 25.69], [-9.95, -4.23, 26.79], [-10.07, -9.46, 26.78], [-6.6, -2.31, 26.89], [-7.91, -7.74, 27.79], [-13.7, -10.61, 29.63], [-10.26, -5.32, 29.14], [-7.78, -2.63, 29.53], [-6.99, -9.42, 6.62], [-5.0, -11.11, 7.49], [-5.0, -6.36, 7.43], [-6.99, -1.55, 8.61], [-6.99, -7.59, 8.68], [-4.99, -3.76, 9.6], [-4.99, -10.14, 9.87], [-6.99, -5.22, 10.7], [-6.99, -0.42, 10.94], [-4.99, -2.25, 11.77], [-6.99, -8.07, 12.72], [-4.99, -6.26, 13.5], [-4.99, -11.0, 13.71], [-6.99, -4.33, 14.6], [-6.99, -9.64, 14.88], [-4.99, -2.0, 15.6], [-4.99, -7.3, 15.88], [-6.99, -0.63, 16.77], [-6.99, -5.38, 16.98], [-4.99, -3.57, 17.76], [-6.99, -9.39, 18.72], [-4.99, -11.2, 19.5], [-4.99, -6.45, 19.71], [-6.99, -1.49, 20.6], [-6.99, -7.81, 20.88], [-4.99, -3.82, 21.6], [-4.99, -10.15, 21.88], [-6.99, -5.18, 22.77], [-6.99, -0.44, 22.98], [-4.99, -2.25, 23.76], [-5.92, -7.89, 24.58], [-3.67, -6.09, 25.74], [-15.62, -11.28, 26.19], [-5.82, -4.77, 27.19], [-5.91, -9.34, 26.81], [-3.92, -1.37, 27.36], [-3.89, -7.64, 27.99], [-10.14, -10.31, 29.84], [-6.48, -6.51, 29.82], [-4.1, -2.03, 30.71], [-14.97, -9.42, 6.62], [-12.98, -11.11, 7.49], [-12.98, -6.36, 7.43], [-2.99, -1.55, 8.61], [-3.0, -7.59, 8.68], [-12.98, -3.76, 9.6], [-12.97, -10.14, 9.87], [-3.0, -5.22, 10.7], [-3.0, -0.42, 10.94], [-1.0, -2.25, 11.77], [-2.99, -8.07, 12.72], [-12.97, -6.26, 13.5], [-12.97, -11.0, 13.71], [-2.99, -4.33, 14.6], [-14.97, -9.64, 14.88], [-1.0, -2.0, 15.6], [-12.97, -7.3, 15.88], [-2.99, -0.63, 16.77], [-2.99, -5.38, 16.98], [-12.97, -3.57, 17.76], [-14.97, -9.39, 18.72], [-12.97, -11.2, 19.5], [-12.97, -6.45, 19.71], [-2.99, -1.49, 20.6], [-2.99, -7.81, 20.88], [-12.97, -3.82, 21.6], [-12.97, -10.15, 21.88], [-2.99, -5.18, 22.77], [-2.99, -0.44, 22.98], [-1.0, -2.25, 23.76], [-13.86, -7.89, 24.64], [-11.78, -5.99, 25.65], [-11.95, -11.09, 25.87], [-1.87, -4.43, 26.87], [-13.81, -9.33, 26.83], [-10.21, -1.11, 27.91], [-11.82, -7.45, 28.09], [-6.01, -10.31, 29.63], [-2.29, -4.75, 29.53], [-12.21, -1.79, 29.42], [-5.55, -8.62, 41.38], [-14.4, -8.77, 41.38], [-11.97, -10.14, 41.26], [-13.96, -11.6, 41.32], [-3.93, -6.6, 40.4], [-4.03, -10.78, 40.4], [-13.46, -10.18, 39.01], [-10.47, -1.39, 39.01], [-3.98, -8.69, 39.07], [-13.96, -7.24, 39.08], [-3.98, -10.87, 37.9], [-3.98, -6.51, 37.9], [-5.48, -8.7, 36.67], [-14.45, -8.68, 36.67], [-11.97, -10.15, 36.67], [-13.96, -11.6, 36.67], [-3.99, -6.51, 35.42], [-4.0, -10.87, 35.48], [-13.46, -10.16, 34.27], [-10.46, -1.4, 34.26], [-3.99, -8.72, 34.23], [-13.96, -7.27, 34.29], [-4.01, -10.91, 33.05], [-3.92, -6.64, 32.9], [-5.53, -8.67, 31.8], [-14.44, -8.78, 31.78], [-11.95, -10.08, 31.9], [-13.95, -11.61, 31.95], [-3.89, -6.59, 30.39], [-3.96, -11.05, 30.59], [-13.53, -5.71, 41.38], [-10.41, -5.86, 41.38], [-7.97, -7.24, 41.26], [-9.97, -8.69, 41.32], [-11.92, -3.69, 40.4], [-12.01, -7.87, 40.4], [-9.47, -7.27, 39.01], [-10.47, -10.11, 39.01], [-11.97, -5.78, 39.07], [-9.97, -4.33, 39.08], [-11.97, -7.97, 37.9], [-11.96, -3.6, 37.9], [-13.47, -5.79, 36.67], [-10.46, -5.77, 36.67], [-7.97, -7.24, 36.67], [-9.97, -8.69, 36.67], [-11.98, -3.6, 35.47], [-11.96, -7.99, 35.46], [-9.46, -7.27, 34.3], [-10.48, -10.1, 34.3], [-11.97, -5.8, 34.33], [-9.99, -4.29, 34.3], [-11.97, -7.92, 32.99], [-11.98, -3.68, 33.03], [-13.43, -5.9, 31.98], [-10.44, -5.79, 32.03], [-7.98, -7.14, 31.92], [-9.97, -8.58, 31.78], [-11.97, -3.96, 30.53], [-12.04, -7.81, 30.56], [-9.54, -2.8, 41.38], [-6.41, -2.95, 41.38], [-3.98, -4.33, 41.26], [-5.98, -5.78, 41.32], [-7.93, -0.78, 40.4], [-8.02, -4.96, 40.4], [-5.48, -4.36, 39.01], [-6.48, -7.2, 39.01], [-7.98, -2.87, 39.07], [-5.98, -1.42, 39.08], [-7.97, -5.06, 37.9], [-7.97, -0.69, 37.9], [-9.48, -2.88, 36.67], [-6.47, -2.87, 36.67], [-3.98, -4.33, 36.67], [-5.98, -5.78, 36.67], [-7.96, -0.68, 35.48], [-7.98, -5.05, 35.47], [-5.47, -4.31, 34.33], [-6.46, -7.22, 34.3], [-7.98, -2.84, 34.28], [-5.97, -1.42, 34.28], [-8.03, -4.95, 33.06], [-7.94, -0.69, 33.06], [-9.57, -2.78, 31.76], [-6.44, -2.9, 31.84], [-3.94, -4.42, 31.88], [-5.96, -5.66, 32.12], [-7.91, -0.51, 30.59], [-8.14, -4.8, 30.63], [-9.54, -11.52, 41.38], [-2.42, -0.04, 41.38], [-11.97, -1.42, 41.26], [-1.99, -2.87, 41.32], [-7.93, -9.51, 40.4], [-4.03, -2.06, 40.4], [-1.48, -1.45, 39.01], [-2.49, -4.3, 39.01], [-7.98, -11.6, 39.07], [-5.98, -10.15, 39.08], [-3.98, -2.15, 37.9], [-7.97, -9.42, 37.9], [-9.48, -11.61, 36.67], [-6.47, -11.59, 36.67], [-11.97, -1.42, 36.67], [-1.98, -2.88, 36.67], [-7.97, -9.42, 35.48], [-3.97, -2.14, 35.48], [-1.47, -1.47, 34.28], [-2.49, -4.33, 34.28], [-7.97, -11.58, 34.25], [-5.99, -10.14, 34.23], [-3.93, -2.18, 33.11], [-8.0, -9.37, 33.05], [-9.49, -11.59, 32.01], [-2.4, -0.07, 31.87], [-11.95, -1.51, 31.9], [-1.97, -3.0, 31.8], [-7.93, -9.24, 30.6], [-8.1, -11.54, 29.41]], "relaxed_positions_A": [[-10.98, -9.42, 6.62], [-8.99, -11.11, 7.49], [-8.99, -6.36, 7.43], [-10.98, -1.55, 8.61], [-10.98, -7.59, 8.68], [-8.99, -3.76, 9.6], [-8.98, -10.14, 9.87], [-10.98, -5.22, 10.7], [-10.98, -0.42, 10.94], [-8.98, -2.25, 11.77], [-10.98, -8.07, 12.72], [-8.98, -6.26, 13.5], [-8.98, -11.0, 13.71], [-10.98, -4.33, 14.6], [-10.98, -9.64, 14.88], [-8.98, -2.0, 15.6], [-8.98, -7.3, 15.88], [-10.98, -0.63, 16.77], [-10.98, -5.38, 16.98], [-8.98, -3.57, 17.76], [-10.98, -9.39, 18.72], [-8.98, -11.2, 19.5], [-8.98, -6.45, 19.71], [-10.98, -1.49, 20.6], [-10.98, -7.81, 20.88], [-8.98, -3.82, 21.6], [-8.98, -10.15, 21.88], [-10.98, -5.18, 22.77], [-10.98, -0.44, 22.98], [-8.98, -2.25, 23.76], [-9.94, -8.02, 24.58], [-7.88, -6.33, 25.52], [-8.08, -11.07, 25.73], [-10.14, -3.87, 26.84], [-10.08, -9.54, 26.69], [-6.55, -2.38, 26.88], [-7.95, -7.79, 27.81], [-13.68, -10.38, 29.86], [-10.43, -5.12, 29.15], [-7.81, -2.63, 29.61], [-6.99, -9.42, 6.62], [-5.0, -11.11, 7.49], [-5.0, -6.36, 7.43], [-6.99, -1.55, 8.61], [-6.99, -7.59, 8.68], [-4.99, -3.76, 9.6], [-4.99, -10.14, 9.87], [-6.99, -5.22, 10.7], [-6.99, -0.42, 10.94], [-4.99, -2.25, 11.77], [-6.99, -8.07, 12.72], [-4.99, -6.26, 13.5], [-4.99, -11.0, 13.71], [-6.99, -4.33, 14.6], [-6.99, -9.64, 14.88], [-4.99, -2.0, 15.6], [-4.99, -7.3, 15.88], [-6.99, -0.63, 16.77], [-6.99, -5.38, 16.98], [-4.99, -3.57, 17.76], [-6.99, -9.39, 18.72], [-4.99, -11.2, 19.5], [-4.99, -6.45, 19.71], [-6.99, -1.49, 20.6], [-6.99, -7.81, 20.88], [-4.99, -3.82, 21.6], [-4.99, -10.15, 21.88], [-6.99, -5.18, 22.77], [-6.99, -0.44, 22.98], [-4.99, -2.25, 23.76], [-6.07, -7.96, 24.56], [-3.81, -6.03, 25.77], [-15.58, -11.33, 26.24], [-5.9, -4.83, 27.23], [-5.91, -9.33, 26.86], [-3.94, -1.39, 27.47], [-3.91, -7.64, 27.97], [-10.2, -10.33, 29.89], [-6.55, -6.62, 29.89], [-4.1, -2.06, 30.81], [-14.97, -9.42, 6.62], [-12.98, -11.11, 7.49], [-12.98, -6.36, 7.43], [-2.99, -1.55, 8.61], [-3.0, -7.59, 8.68], [-12.98, -3.76, 9.6], [-12.97, -10.14, 9.87], [-3.0, -5.22, 10.7], [-3.0, -0.42, 10.94], [-1.0, -2.25, 11.77], [-2.99, -8.07, 12.72], [-12.97, -6.26, 13.5], [-12.97, -11.0, 13.71], [-2.99, -4.33, 14.6], [-14.97, -9.64, 14.88], [-1.0, -2.0, 15.6], [-12.97, -7.3, 15.88], [-2.99, -0.63, 16.77], [-2.99, -5.38, 16.98], [-12.97, -3.57, 17.76], [-14.97, -9.39, 18.72], [-12.97, -11.2, 19.5], [-12.97, -6.45, 19.71], [-2.99, -1.49, 20.6], [-2.99, -7.81, 20.88], [-12.97, -3.82, 21.6], [-12.97, -10.15, 21.88], [-2.99, -5.18, 22.77], [-2.99, -0.44, 22.98], [-1.0, -2.25, 23.76], [-13.78, -7.85, 24.73], [-12.04, -6.02, 25.72], [-11.99, -11.14, 25.83], [-1.95, -4.41, 26.68], [-13.84, -9.43, 26.91], [-10.11, -1.35, 27.85], [-11.72, -7.31, 28.26], [-6.03, -10.34, 29.66], [-2.55, -4.57, 29.66], [-12.12, -1.73, 29.48], [-5.58, -8.63, 41.5], [-14.43, -8.79, 41.5], [-12.0, -10.16, 41.38], [-13.99, -11.62, 41.44], [-3.97, -6.62, 40.52], [-4.07, -10.8, 40.53], [-13.49, -10.2, 39.13], [-10.51, -1.4, 39.13], [-4.02, -8.71, 39.19], [-13.99, -7.26, 39.2], [-4.02, -10.89, 38.02], [-4.01, -6.53, 38.02], [-5.52, -8.72, 36.8], [-14.49, -8.7, 36.8], [-12.0, -10.16, 36.8], [-13.99, -11.62, 36.8], [-4.02, -6.54, 35.54], [-4.03, -10.89, 35.58], [-13.5, -10.17, 34.38], [-10.5, -1.43, 34.36], [-4.01, -8.74, 34.34], [-13.99, -7.28, 34.36], [-4.04, -10.92, 33.13], [-3.98, -6.64, 33.05], [-5.55, -8.69, 31.89], [-14.48, -8.76, 31.87], [-11.99, -10.15, 32.04], [-13.98, -11.66, 32.04], [-3.98, -6.53, 30.57], [-3.96, -11.03, 30.65], [-13.56, -5.72, 41.5], [-10.44, -5.88, 41.5], [-8.01, -7.25, 41.38], [-10.0, -8.71, 41.44], [-11.95, -3.71, 40.52], [-12.05, -7.89, 40.53], [-9.5, -7.29, 39.13], [-10.51, -10.13, 39.13], [-12.0, -5.8, 39.19], [-10.0, -4.35, 39.2], [-12.0, -7.98, 38.02], [-12.0, -3.62, 38.02], [-13.5, -5.81, 36.8], [-10.5, -5.79, 36.8], [-8.01, -7.26, 36.8], [-10.0, -8.71, 36.8], [-12.01, -3.63, 35.58], [-11.99, -7.99, 35.56], [-9.51, -7.27, 34.38], [-10.53, -10.12, 34.41], [-12.01, -5.81, 34.4], [-10.03, -4.32, 34.38], [-12.01, -7.94, 33.06], [-12.02, -3.68, 33.11], [-13.47, -5.9, 31.96], [-10.5, -5.84, 32.04], [-8.06, -7.16, 32.0], [-10.01, -8.65, 31.86], [-12.12, -3.87, 30.59], [-12.08, -8.05, 30.58], [-9.57, -2.82, 41.5], [-6.45, -2.97, 41.5], [-4.02, -4.34, 41.38], [-6.01, -5.8, 41.44], [-7.96, -0.8, 40.52], [-8.06, -4.98, 40.53], [-5.51, -4.38, 39.13], [-6.51, -7.22, 39.13], [-8.01, -2.89, 39.19], [-6.01, -1.44, 39.2], [-8.01, -5.07, 38.02], [-8.01, -0.71, 38.02], [-9.51, -2.9, 36.8], [-6.51, -2.88, 36.8], [-4.02, -4.35, 36.8], [-6.01, -5.8, 36.8], [-8.01, -0.71, 35.6], [-8.01, -5.07, 35.57], [-5.51, -4.33, 34.44], [-6.51, -7.25, 34.4], [-8.0, -2.88, 34.4], [-6.01, -1.42, 34.39], [-8.09, -4.97, 33.11], [-7.98, -0.73, 33.16], [-9.61, -2.8, 31.86], [-6.5, -2.93, 31.93], [-4.01, -4.41, 32.06], [-6.02, -5.69, 32.19], [-7.93, -0.53, 30.68], [-8.23, -4.86, 30.65], [-9.57, -11.54, 41.5], [-2.46, -0.06, 41.5], [-12.0, -1.44, 41.38], [-2.02, -2.89, 41.44], [-7.96, -9.53, 40.52], [-4.07, -2.07, 40.53], [-1.52, -1.47, 39.13], [-2.52, -4.31, 39.13], [-8.01, -11.62, 39.19], [-6.01, -10.17, 39.2], [-4.02, -2.17, 38.02], [-8.01, -9.44, 38.02], [-9.51, -11.63, 36.8], [-6.51, -11.61, 36.8], [-12.0, -1.44, 36.8], [-2.02, -2.89, 36.8], [-8.01, -9.42, 35.58], [-4.01, -2.14, 35.6], [-1.51, -1.48, 34.38], [-2.51, -4.37, 34.38], [-8.01, -11.59, 34.36], [-6.03, -10.16, 34.34], [-4.0, -2.18, 33.24], [-8.03, -9.4, 33.14], [-9.52, -11.58, 32.09], [-2.43, -0.07, 31.95], [-11.99, -1.51, 31.98], [-2.03, -2.97, 31.95], [-7.93, -9.24, 30.66], [-8.16, -11.53, 29.53]], "largest_force_eV_per_A": 0.026}, "notes_on_the_results": {"warnings": ["The joined cell has rearranged, moving an atom of Sb in Sb₂Se₃ by 2.9 Å and an atom of Cu in MgCu₂ by 2.6 Å, and another search could end elsewhere.", "The crystals have begun to react or mix, and the values include that. These atoms have lost at least half of their shortest bonds to their own crystal, and are bonded to the other: 3 Sb of Sb₂Se₃ (from Se to Cu), 3 Se of Sb₂Se₃ (from Sb to Cu) and 1 Cu of MgCu₂ (from Cu to Se)."]}, "run_times": ["structure search with the learned potential PET-MAD and D3 (240 atoms): 680 s on 16 vCPUs (Intel Xeon).", "r²SCAN+rVV10 potentials and edges of a bulk crystal in our DFT code (20 atoms): 27 s on 16 vCPUs (AMD EPYC).", "HSE06 band edges of a bulk crystal in our DFT code (20 atoms): 43 s on 16 vCPUs (AMD EPYC).", "r²SCAN+rVV10 relaxation of a slab in our DFT code, 8 runs (120 to 240 atoms): 191 to 3,851 s each on 16 vCPUs (AMD EPYC, Intel Xeon).", "r²SCAN+rVV10 single point of a slab in our DFT code, 3 runs (240 atoms): 720 to 1,078 s each on 60 vCPUs (Intel Xeon).", "r²SCAN+rVV10 single point of a slab in our DFT code, 4 runs (120 atoms): 342 to 925 s each on 16 vCPUs (Intel Xeon)."]}